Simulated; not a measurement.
{"series": "Adsorption of water and the alcohols, ROH, on fluorinated anatase TiO₂(101), with 5.2 terminal F and 5.2 bridging F per nm²", "what_changes": "the group R", "about": "These values are gathered from the members' own records, and the series may have further members that aren't given here. A pair of members is compared in the methods that have both. The methods disagree on it if two put it in opposite orders, each by more than any stated margin, and it's otherwise too close to tell if one is within that margin. Signs are counted likewise. A percentage is null where the mean size is within the margin. Agreement between methods doesn't show that they're right.", "quantities": [{"quantity": "adsorption energy, in eV", "methods_and_checks": ["Plane-wave PAW DFT, with one adsorbate in a periodic slab's cell. A learned potential proposed the poses, r²SCAN+rVV10 relaxed the best, and the other functionals took its lowest structure, which they relaxed again on metals and left as it was elsewhere, so another form may be lower in them. Each value is for the lowest structure found in which the adsorbate stays whole, counted from the clean slab and the free adsorbate, and is negative for binding. A member that reacted in every start, or in effect in its lowest structure, is missing. Reactions weren't searched for and no barrier was calculated, so a member with no remark on a lower product may be only metastable too. Members can also differ in their cell, as each one's coverage shows, and unlike surfaces in their slab's thickness and in how fully they're ended."], "members": [{"member": "H2O", "note": "0.9 per nm²; O bonded to the surface's Ti at 2.25 Å, hydrogen-bonded; its class is unchecked against measurements", "r²SCAN+rVV10": -0.39, "rev-vdW-DF2": -0.26, "RPBE-D3": -0.21, "HSE06-D3": -0.21, "ωB97M-V": -0.31}, {"member": "MeOH", "note": "0.9 per nm²; O bonded to the surface's Ti at 2.18 Å, hydrogen-bonded; its class is unchecked against measurements", "r²SCAN+rVV10": -0.61, "rev-vdW-DF2": -0.46, "RPBE-D3": -0.33, "HSE06-D3": -0.45, "ωB97M-V": -0.54}, {"member": "EtOH", "note": "0.9 per nm²; O bonded to the surface's Ti at 2.16 Å, hydrogen-bonded; its class is unchecked against measurements", "r²SCAN+rVV10": -0.7, "rev-vdW-DF2": -0.54, "RPBE-D3": -0.42, "HSE06-D3": -0.55, "ωB97M-V": -0.63}, {"member": "iPrOH", "note": "0.9 per nm²; O bonded to the surface's Ti at 2.15 Å, hydrogen-bonded; its class is unchecked against measurements", "r²SCAN+rVV10": -0.73, "rev-vdW-DF2": -0.54, "RPBE-D3": -0.45, "HSE06-D3": -0.58, "ωB97M-V": -0.67}], "agreement": {"margin": 0.05, "all methods": {"on_each_member's_sign": {"agree": 4, "disagree": 0}, "on_each_pair's_order": {"agree": 5, "disagree": 0, "too_close_to_tell": 1}}, "rev-vdW-DF2 against r²SCAN+rVV10": {"on_each_member's_sign": {"agree": 4, "disagree": 0}, "on_each_pair's_order": {"agree": 5, "disagree": 0, "too_close_to_tell": 1}, "mean_difference": 0.157, "mean_absolute_difference_as_percent_of_the_mean_size": 25.9, "mean_absolute_difference_in_changes_between_members_as_percent_of_their_mean_size": 17.1}, "RPBE-D3 against r²SCAN+rVV10": {"on_each_member's_sign": {"agree": 4, "disagree": 0}, "on_each_pair's_order": {"agree": 5, "disagree": 0, "too_close_to_tell": 1}, "mean_difference": 0.255, "mean_absolute_difference_as_percent_of_the_mean_size": 42.0, "mean_absolute_difference_in_changes_between_members_as_percent_of_their_mean_size": 27.0}, "HSE06-D3 against r²SCAN+rVV10": {"on_each_member's_sign": {"agree": 4, "disagree": 0}, "on_each_pair's_order": {"agree": 5, "disagree": 0, "too_close_to_tell": 1}, "mean_difference": 0.16, "mean_absolute_difference_as_percent_of_the_mean_size": 26.3, "mean_absolute_difference_in_changes_between_members_as_percent_of_their_mean_size": 9.0}, "ωB97M-V against r²SCAN+rVV10": {"on_each_member's_sign": {"agree": 4, "disagree": 0}, "on_each_pair's_order": {"agree": 5, "disagree": 0, "too_close_to_tell": 1}, "mean_difference": 0.07, "mean_absolute_difference_as_percent_of_the_mean_size": 11.5, "mean_absolute_difference_in_changes_between_members_as_percent_of_their_mean_size": 5.4}}}]}